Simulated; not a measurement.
{"material": "Fm-3m Co₂MnSi(110) on P-4m2 AlInP₂(100) [zincblende (110)]", "family": "metals on semiconductors and insulators", "design": {"substrate": "AlInP2", "film": "Co2MnSi", "fit": 1}, "method": "One abrupt interface between two stoichiometric slabs in vacuum, at 0 K, with the film strained to the substrate. Indices are on the axes of each space group's standard setting. Each crystal was relaxed beforehand in r²SCAN+rVV10 in VASP. The learned potential PET-MAD ranked its faces and endings, and with D3 chose the arrangement, and but for magnetic metals and some other magnets set the film's thinning and inner displacements and each slab's far face, which DFT holds as they are. r²SCAN+rVV10 in our DFT code (PAW, 480 eV, dipole correction) relaxed up to 6 Å on each side of the interface, and the same atoms of each slab alone, for up to three pairs of endings. The values are those of the pair with the highest work of separation less the cost of its two cuts, which is the potential's less what the bare slabs gain in DFT. Band edges are those of the unstrained bulk crystals in HSE06, plus any spin–orbit shift from r²SCAN in VASP, lined up by the atoms' potentials in each slab's middle, and followed to the interface along any field there.", "check_against_measurements": {"summary": "The barriers were compared with published measurements on 249 pairs, whatever face was measured and with a pair's two barriers related by its measured gap, and were 0.45 eV off for electrons and 0.53 for holes (root mean square), with the largest misses on wide gaps. Their differences between two substrates under one metal beat predicting none, though for electrons only narrowly without the gaps of over 5 eV, but those between two metals on one substrate didn't: they were 0.44 eV off against 0.38, though 70% of those measured at 0.2 eV or more had the right sign. The works were compared with those of 62 pairs, mostly from liquid drops on ceramics or glass and then raised by 28% (the median by which the solid metals' calculated surface energies exceed their liquids' measured surface tensions), and were 0.76 J/m² too high on average, most of all on nitrides, SiC and diamond, and their differences were worse than predicting none (1.04 against 0.54 J/m²). The dipole is unchecked. Where two metals' barriers were calculated to differ by 0.65 eV or more, the measured difference was typically a third of that, so a ranking of metals is the calculation's, and may not hold in real contacts. The 25 electron barriers that were calculated at 0.6 eV or less, with 1.5 eV or more for holes, were 0.5 eV too low on average. About a fifth of the library was added after this comparison: most of its magnets, ordered alloys and semimetals, every crystal of over 24 atoms, and those with Pr, Nd or a noble gas. Eleven electron barriers with those metals, seven of them Cr's, were then 0.77 eV off, or 0.43 without Cr on BN, which was 2.2 eV too low. Three more were stopped unfinished.", "properties": {"electron barrier": {"bar": "missed, with an error in a change of substrate of 0.63 eV, against a bar of 0.40 and 1.31 for predicting no change", "least_change_taken_as_resolved": "0.65 eV"}, "hole barrier": {"bar": "missed, with an error in a change of substrate of 0.80 eV, against a bar of 0.40 and 1.71 for predicting no change", "least_change_taken_as_resolved": "0.8 eV"}}, "failed": {"a barrier's change between two metals on one substrate": "an error of 0.44 eV, against a bar of 0.40 and 0.38 for predicting no change", "work of separation": "an error in a change of 1.04 J/m², against a bar of 0.45 and 0.54 for predicting no change"}}, "known_limit": "Against measurements of liquid metals on crystals with a gap, this method's works of separation did worse than predicting no change. They are those of ideal, clean faces, and can be many times the measured ones, above all on diamond, SiC and nitrides.", "warnings": ["Under this face, AlInP₂'s ordered cell has planes with unlike shares of In and Al, where a random alloy's are alike. So its bare levels and the values belong to this ordering and ending, and needn't be the alloy's.", "AlInP₂ is a small ordered cell, which stands for a crystal whose mixed atoms are usually disordered. Its gap and band edges may differ from a random one's by a few tenths of an eV.", "Nothing tests how far the two crystals would react in time, or whether this interface could be grown. Other faces, endings or oxygen contents can give very different values."], "substrate": {"formula": "AlInP2", "space_group": "P-4m2", "lattice_lengths_A": [4.0, 4.0, 5.688], "face": "(100)", "cells_in_the_ending": 1, "outer_planes_before_relaxing": "AlP, InP at 2.0 Å", "on_the_relaxed_bare_face": "each element's outermost atom lies at a depth of 0.0 Å for P, 0.7 Å for Al and 2.1 Å for In", "hse06_gap_eV": 2.19, "r2scan_rvv10_gap_without_spin_orbit_coupling_eV": 1.84, "spin_orbit_coupling_included": true, "bare_ionisation_energy_eV": 5.96, "bare_electron_affinity_eV": 3.77}, "film": {"formula": "Co2MnSi", "space_group": "Fm-3m", "lattice_lengths_A": [5.573, 5.573, 5.573], "face": "(110)", "cells_in_the_ending": 1, "outer_planes_before_relaxing": "Co₂MnSi, Co₂MnSi at 2.0 Å", "on_the_relaxed_bare_face": "each element's outermost atom lies at a depth of 0.0 Å for Mn, 0.1 Å for Co and 0.2 Å for Si", "note": "The lattice lengths are the unstrained crystal's, and the bare levels the strained film's.", "bare_work_function_eV": 4.75}, "fit": "1 cell of Co₂MnSi(110) on 1 of AlInP₂(100), with [1-10] along [010], in 22.7 Å² and 44 atoms; the film is strained by +2.1% and +1.5% in the plane and −2.0% along its normal", "values": {"electron_barrier_eV": 0.66, "hole_barrier_eV": 1.52, "work_of_separation_J_per_m2": 2.61, "shortest_distance_across_A": 2.21, "interface_dipole_eV": 0.32}, "standard_errors": {}, "definitions": {"electron_barrier_eV": "The substrate's conduction edge less the Fermi level.", "hole_barrier_eV": "The Fermi level less the substrate's valence edge.", "work_of_separation_J_per_m2": "The energy to part the interface into two relaxed slabs, with the film still strained.", "shortest_distance_across_A": "The shortest distance between an atom of the substrate and one of the film.", "interface_dipole_eV": "How far joining raises the film's levels against the substrate's, from where a common vacuum level puts them."}, "search": ["the learned potential PET-MAD, with D3's dispersion, relaxed 32 placings of 2 pairs of endings, and has a work of separation of 2.60 J/m² for this one", "AlInP₂ ends, before relaxing and in one cell of its face, in AlP, InP at 2.0 Å", "Co₂MnSi ends, before relaxing and in one cell of its face, in Co₂MnSi, Co₂MnSi at 2.0 Å", "AlInP₂'s indices are on its ordered cell's axes, and its (100) is the (110) face of its parent zincblende", "the potential has no spin, and was given Ni in place of Co", "in the search, ferromagnetic Co₂MnSi kept its bulk's structure throughout"], "other_endings": ["in the same DFT with AlInP₂ ending in InP, AlP at 2.0 Å, which ranks 0.15 J/m² behind: electron barrier 0.53 eV, hole barrier 1.66 eV, dipole +0.63 eV and work of separation 2.45 J/m², with a bare ionisation energy of 5.78 eV for AlInP₂ and Co–P nearest across (its joined cell's furthest atom, of P, moved 0.43 Å)"], "bonding": "shortest distance across 2.21 Å (Co–P, the film's atom first); contacts within 1.17 times their covalent radii and 0.7 Å of both atoms' shortest: Co–P 8.8 per nm² at 2.21–2.24 Å, Si–Al 4.4 per nm² at 2.52 Å, Mn–Al 4.4 per nm² at 2.52 Å, Mn–P 8.8 per nm² at 2.59–2.60 Å, Co–Al 8.8 per nm² at 2.72–2.75 Å", "structure": {"cell_A": [[4.0, 0.0, 0.0], [0.0, 5.688, 0.0], [0.0, 0.0, 43.2]], "symbols": "In P Al P In P Al P In P Al P In P Al P In P Al P Co Co Mn Si Co Co Mn Si Co Co Mn Si Co Co Mn Si Co Co Mn Si Co Co Mn Si", "substrate_atoms": 20, "positions_from_the_learned_potential_A": [[3.99, 5.27, 7.35], [1.99, 3.94, 6.77], [2.0, 2.82, 8.86], [4.0, 1.53, 8.91], [0.0, 5.67, 10.95], [2.0, 4.11, 10.9], [2.0, 2.84, 12.92], [0.0, 1.55, 12.92], [0.0, 0.0, 14.92], [2.0, 4.14, 14.92], [2.0, 2.84, 16.92], [0.0, 1.55, 16.92], [0.0, 0.0, 18.92], [2.0, 4.14, 18.92], [2.01, 2.83, 20.87], [0.01, 1.54, 20.94], [3.99, 0.03, 22.98], [1.99, 4.16, 22.83], [2.1, 2.92, 24.8], [0.04, 1.48, 25.09], [1.61, 3.0, 36.43], [1.61, 0.16, 36.43], [3.61, 4.43, 36.43], [3.61, 1.58, 36.43], [3.61, 0.16, 34.5], [3.61, 3.0, 34.5], [1.61, 1.58, 34.5], [1.61, 4.43, 34.5], [1.61, 3.0, 32.57], [1.61, 0.16, 32.57], [3.61, 4.43, 32.57], [3.61, 1.58, 32.57], [3.61, 0.16, 30.63], [3.61, 3.0, 30.63], [1.61, 1.58, 30.63], [1.61, 4.43, 30.63], [1.61, 3.0, 28.7], [1.61, 0.16, 28.7], [3.61, 4.43, 28.7], [3.61, 1.58, 28.7], [3.61, 0.16, 26.77], [3.61, 3.0, 26.77], [1.61, 1.58, 26.77], [1.61, 4.43, 26.77]], "relaxed_positions_A": [[3.99, 5.27, 7.35], [1.99, 3.94, 6.77], [2.0, 2.82, 8.86], [4.0, 1.53, 8.91], [0.0, 5.67, 10.95], [2.0, 4.11, 10.9], [2.0, 2.84, 12.92], [0.0, 1.55, 12.92], [0.0, 0.0, 14.92], [2.0, 4.14, 14.92], [2.0, 2.84, 16.92], [0.0, 1.55, 16.92], [0.0, 0.0, 18.92], [2.0, 4.14, 18.92], [1.99, 2.83, 20.9], [-0.01, 1.54, 20.93], [3.98, 0.01, 22.95], [1.98, 4.14, 22.88], [1.97, 2.94, 24.88], [-0.04, 1.29, 25.14], [1.95, 2.78, 36.58], [1.95, -0.06, 36.58], [3.95, 4.21, 36.58], [3.95, 1.36, 36.58], [3.95, -0.06, 34.65], [3.95, 2.78, 34.65], [1.95, 1.36, 34.65], [1.95, 4.21, 34.65], [1.95, 2.78, 32.72], [1.95, -0.06, 32.72], [3.95, 4.21, 32.72], [3.95, 1.36, 32.72], [3.95, -0.06, 30.76], [3.95, 2.77, 30.76], [1.95, 1.37, 30.78], [1.95, 4.2, 30.77], [1.95, 2.77, 28.8], [1.95, -0.04, 28.85], [3.95, 4.19, 28.81], [3.95, 1.37, 28.81], [3.96, -0.07, 26.89], [3.95, 2.85, 26.75], [1.96, 1.28, 26.79], [1.96, 4.29, 27.01]], "largest_force_eV_per_A": 0.072}, "run_times": ["structure search with the learned potential PET-MAD and D3 (44 atoms): 72 s on 16 vCPUs (Intel Xeon).", "r²SCAN+rVV10 potentials and edges of a bulk crystal in our DFT code (4 atoms): 5 s on 16 vCPUs (AMD EPYC).", "HSE06 band edges of a bulk crystal in our DFT code (4 atoms): 7 s on 16 vCPUs (AMD EPYC).", "r²SCAN+rVV10 relaxation of a slab in our DFT code, 5 runs (20 to 44 atoms): 20 to 537 s each on 16 vCPUs (AMD EPYC, Intel Xeon).", "r²SCAN+rVV10 single point of a slab in our DFT code, 5 runs (20 to 44 atoms): 12 to 281 s each on 16 vCPUs (AMD EPYC, Intel Xeon)."]}